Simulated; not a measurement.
{"formula": "Ti3Ru4Al", "space_group": "I4/mmm", "property": "plasma frequency and Fermi velocity", "method": {"name": "r²SCAN", "program": "The DFT code and BoltzTraP2 26.3.1", "known_error": "In our tests on 28 metals, its plasma frequencies missed the measured ones by 13% in the median and were mostly too high, most of all in the magnets Fe and FeSn, at 1.7 and 2.6 times the measured."}, "notes": ["BoltzTraP2 interpolated the bands from 180 irreducible k-points. The sums over the Fermi surface are at 300 K, without spin–orbit coupling. The plasma frequency is Drude's, unscreened. All electrons are taken to have one mean free path λ, which isn't calculated. Correlations that make electrons heavier are left out."], "values": {"plasma_frequency_eV": 4.15, "rms_fermi_velocity_1e5_m_per_s": 5.4, "resistivity_times_mean_free_path_1e-16_ohm_m2": 16.3, "lowest_plasma_frequency_eV": 3.54, "highest_plasma_frequency_eV": 4.43, "resistivity_times_mean_free_path_along_best_axis_1e-16_ohm_m2": 14.3, "resistivity_times_mean_free_path_along_worst_axis_1e-16_ohm_m2": 22.7}, "structure": {"cell": {"a": 4.304, "c": 12.192}, "sites": [["Ti", "2a", 0, 0, 0], ["Ti", "4e", 0, 0, 0.2537], ["Ru", "8g", 0, 0.5, 0.1258], ["Al", "2b", 0, 0, 0.5]], "relaxed_in": "r²SCAN", "starting_structure": "a guess, made by putting other elements into another crystal's structure, and relaxing or resizing it with learned potentials"}, "ground_state": {"method": "r²SCAN", "program": "dft", "energy_above_hull_meV_per_atom": 0, "magnetic_order": "none"}, "notes_on_the_results": {"notes": ["The plasma frequency is 4.43 eV in the ab plane and 3.54 along c, with a root mean square of 4.15. On their own k-mesh, these sums have 0.32 states per eV and atom at the Fermi level.", "The resistivity times λ is 14.3 × 10⁻¹⁶ Ω m² in the ab plane and 22.7 along c, with a harmonic mean of 16.3."]}, "run_times": {"this_property": ["r²SCAN single point with band energies, 2 runs (8 atoms, 400 k-points): 13 s (bands at 87 k-points) and 18 s (bands at 180 k-points) on 4 vCPUs (AMD EPYC).", "r²SCAN single point with band energies (8 atoms, 400 k-points, bands at 320 k-points): 9 s on 16 vCPUs (AMD EPYC).", "BoltzTraP2, band interpolation and Boltzmann transport, 2 runs (8 atoms, 6 bands): 5 s (87 irreducible k-points) and 6 s (180 irreducible k-points) on 4 vCPUs (AMD EPYC).", "Together these used 5.2 vCPU-minutes."]}}